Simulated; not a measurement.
{"formula": "NiPt3Al2", "space_group": "Cmmm", "property": "orbital make-up of the electronic states", "method": {"name": "r²SCAN, with Löwdin's projections of the states", "program": "our DFT code", "known_error": "In our tests on 61 crystals, our DFT code and VASP agreed within 0.05 eV on a centre and 1 point on a share nine times in ten, but another choice of orbitals often changes a share by 10 to 60% of itself, and typically moves a centre by 0.1 eV, or by 0.3 for an early metal's d and 0.7 for a metal's p."}, "notes": ["Our DFT code projects the states on free atoms' orbitals, made orthogonal by Löwdin's method, and our own script averages over energy, so counts and shares are approximate.", "A shell's centre is the mean energy of the middle 80% of its filled states, over all its element's atoms, and its marks are the means around their 10% and 90% points. Its count includes its share of the bonds, so a formally empty shell has one too.", "Energies are from the Fermi level, and states are counted down to −12 eV, or −17 for Al 3p. A shell may have gaps between its marks, so its centre is a mean and needn't be a level. Weight in a distant band can pull a mark far out, and the centre too.", "Densities of states are of both spins, and are converged to about 5%, except beside narrow peaks and in dips. Those at the Fermi level are averaged over about 0.1 eV, so beside a steep edge they take in its tail.", "The rest of the states lies in shells that aren't named, such as most elements' outer s, or in no orbital, as between the atoms. Most metals' empty p shells aren't projected on, so their neighbours' counts and shares take in part of that weight.", "These states are calculated without spin–orbit coupling, which would split Pt 5d."], "structure": {"cell": {"a": 3.903, "b": 11.834, "c": 3.57}, "sites": [["Ni", "2a", 0, 0, 0], ["Pt", "2c", 0.5, 0, 0.5], ["Pt", "4j", 0, 0.1674, 0.5], ["Al", "4i", 0, 0.3419, 0]], "relaxed_in": "r²SCAN", "starting_structure": "a guess, made by putting other elements into another crystal's structure, and relaxing or resizing it with learned potentials"}, "values": {"filled_shells": {"Ni 3d": {"electrons_per_atom": 8.9, "centre_eV": -1.41, "lower_mark_eV": -3.9, "upper_mark_eV": -0.5}, "Pt 5d": {"electrons_per_atom": 9.0, "centre_eV": -4.15, "lower_mark_eV": -6.5, "upper_mark_eV": -1.8}, "Al 3p": {"electrons_per_atom": 2.2, "centre_eV": -5.07, "lower_mark_eV": -8.6, "upper_mark_eV": -1.4}}, "states_at_the_fermi_level_per_eV_per_atom": 0.38, "mean_states_per_eV_per_atom_in_ranges_from_the_fermi_level": {"−1.5 to 0 eV": 1.04, "−0.3 to 0 eV": 0.41, "0 to 0.3 eV": 0.32, "0 to 1.5 eV": 0.33}, "shares_at_the_fermi_level_percent": {"Ni 3d": 40, "Pt 5d": 36, "Al 3p": 12, "the rest": 13}, "states_at_the_fermi_level_per_eV_per_atom_of_its_element": {"Ni 3d": 0.89, "Pt 5d": 0.27, "Al 3p": 0.13}}, "ground_state": {"method": "r²SCAN", "program": "our DFT code", "energy_above_hull_meV_per_atom": 2, "magnetic_order": "none"}, "notes_on_the_results": {"notes": ["Within 1.5 eV of the Fermi level the density of states, per eV and atom and averaged over about 0.1 eV, is highest (2.13) at −1.05 eV. It stays above half of that from −1.38 to −0.73 eV. Within 1.5 eV of the Fermi level it is lowest (0.20) at +0.35 eV."]}, "run_times": {"this_property": ["Our DFT code, r²SCAN single point with density of states (6 atoms, 10×10×10 k-mesh, 18×18×18 k-mesh for the density of states): 21 s on 16 vCPUs (AMD EPYC)."]}}